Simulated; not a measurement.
{"series": "Reactions of NbH3Cp2 in the gas: insertion at Nb–H", "what_changes": "the other molecule", "about": "These values are gathered from the members' own records, and the series may have further members that aren't given here. A pair of members is compared in the methods that have both. The methods disagree on it if two put it in opposite orders, each by more than any stated margin, and it's otherwise too close to tell if one is within that margin. Signs are counted likewise. A percentage is null where the mean size is within the margin. Agreement between methods doesn't show that they're right.", "quantities": [{"quantity": "the reaction's enthalpy at 298 K, in kJ/mol", "methods_and_checks": ["Single points in def2-TZVPD in PySCF, on ωB97X-D3(BJ) structures (or in a few cases ωB97X-V's) that the learned potential OrbMol-v2 proposed, with harmonic thermal terms. Each is one reaction of free molecules in the gas, which was listed by rule, and the pair may react faster in another way. Against measurements on small molecules, ωB97M-V missed three of our five marks. Its reaction enthalpies are off by 7 kJ/mol on average (8%) in 27 cases with no transition metal, which passed, and by 20 (24%) in 14 with one, which missed. Its 16 rates of abstraction are off threefold on average, which passed. Its 12 other rates are off twentyfold, and their changes between like cases by 106%, which missed. The worst are its only two of transition metals: Ti(NMe2)4 with NH3 is ten million times too slow, for no known reason, and Fe(CO)4 with H2, which changes spin, 20,000 times too fast. Its 20 activation energies are off by 7 kJ/mol (42%), which missed. In that order CCSD(T), which lacks that Ti case, is off by 6%, 16%, elevenfold, eightfold and 21%. Four more cases have no calculated rate. Nearly all the rates are of silanes and germanes, and none is of Mo, W, Ru, Rh or Ir, nor of an exchange between centres, a silylation, an addition to an oxo or a transfer of O."], "members": [{"member": "NbH3Cp2 + SiCl2 → NbH2(SiHCl2)Cp2 (Cp is cyclopentadienyl, C5H5)", "note": "Its own record has doubts.", "ωB97M-V": -217.4, "PW6B95-D3(BJ)": -232.1, "PBE0-D3(BJ)": -240.6, "r²SCAN-D4": -230.1}, {"member": "NbH3Cp2 + SiF2 → NbH2(SiHF2)Cp2 (Cp is cyclopentadienyl, C5H5)", "note": "Its own record has doubts.", "ωB97M-V": -195.7, "PW6B95-D3(BJ)": -214.2, "PBE0-D3(BJ)": -221.4, "r²SCAN-D4": -219.8}, {"member": "NbH3Cp2 + SiH2 → NbH2(SiH3)Cp2 (Cp is cyclopentadienyl, C5H5)", "note": "Its own record has doubts.", "ωB97M-V": -267.4, "PW6B95-D3(BJ)": -284.9, "PBE0-D3(BJ)": -292.0, "r²SCAN-D4": -288.8}], "agreement": {"margin": 4.0, "all methods": {"on_each_member's_sign": {"agree": 3, "disagree": 0}, "on_each_pair's_order": {"agree": 3, "disagree": 0}}, "PW6B95-D3(BJ) against ωB97M-V": {"on_each_member's_sign": {"agree": 3, "disagree": 0}, "on_each_pair's_order": {"agree": 3, "disagree": 0}, "mean_difference": -16.9, "mean_absolute_difference_as_percent_of_the_mean_size": 7.5, "mean_absolute_difference_in_changes_between_members_as_percent_of_their_mean_size": 5.3}, "PBE0-D3(BJ) against ωB97M-V": {"on_each_member's_sign": {"agree": 3, "disagree": 0}, "on_each_pair's_order": {"agree": 3, "disagree": 0}, "mean_difference": -24.5, "mean_absolute_difference_as_percent_of_the_mean_size": 10.8, "mean_absolute_difference_in_changes_between_members_as_percent_of_their_mean_size": 3.5}, "r²SCAN-D4 against ωB97M-V": {"on_each_member's_sign": {"agree": 3, "disagree": 0}, "on_each_pair's_order": {"agree": 3, "disagree": 0}, "mean_difference": -19.4, "mean_absolute_difference_as_percent_of_the_mean_size": 8.6, "mean_absolute_difference_in_changes_between_members_as_percent_of_their_mean_size": 15.9}}}, {"quantity": "the enthalpy of the fastest path's highest saddle over the free reactants at 298 K, in kJ/mol", "methods_and_checks": ["Single points in def2-TZVPD in PySCF, on ωB97X-D3(BJ) structures (or in a few cases ωB97X-V's) that the learned potential OrbMol-v2 proposed, with harmonic thermal terms. Each is one reaction of free molecules in the gas, which was listed by rule, and the pair may react faster in another way. Against measurements on small molecules, ωB97M-V missed three of our five marks. Its reaction enthalpies are off by 7 kJ/mol on average (8%) in 27 cases with no transition metal, which passed, and by 20 (24%) in 14 with one, which missed. Its 16 rates of abstraction are off threefold on average, which passed. Its 12 other rates are off twentyfold, and their changes between like cases by 106%, which missed. The worst are its only two of transition metals: Ti(NMe2)4 with NH3 is ten million times too slow, for no known reason, and Fe(CO)4 with H2, which changes spin, 20,000 times too fast. Its 20 activation energies are off by 7 kJ/mol (42%), which missed. In that order CCSD(T), which lacks that Ti case, is off by 6%, 16%, elevenfold, eightfold and 21%. Four more cases have no calculated rate. Nearly all the rates are of silanes and germanes, and none is of Mo, W, Ru, Rh or Ir, nor of an exchange between centres, a silylation, an addition to an oxo or a transfer of O."], "members": [{"member": "NbH3Cp2 + SiCl2 → NbH2(SiHCl2)Cp2 (Cp is cyclopentadienyl, C5H5)", "note": "Its own record has doubts.", "ωB97M-V": -31.2, "PW6B95-D3(BJ)": -54.5, "PBE0-D3(BJ)": -57.1, "r²SCAN-D4": -54.9}, {"member": "NbH3Cp2 + SiF2 → NbH2(SiHF2)Cp2 (Cp is cyclopentadienyl, C5H5)", "note": "Its own record has doubts.", "ωB97M-V": 2.8, "PW6B95-D3(BJ)": -23.8, "PBE0-D3(BJ)": -23.9, "r²SCAN-D4": -28.6}, {"member": "NbH3Cp2 + SiH2 → NbH2(SiH3)Cp2 (Cp is cyclopentadienyl, C5H5)", "note": "Its own record has doubts.", "ωB97M-V": -92.1, "PW6B95-D3(BJ)": -116.5, "PBE0-D3(BJ)": -121.3, "r²SCAN-D4": -123.7}], "agreement": {"margin": 4.0, "all methods": {"on_each_member's_sign": {"agree": 2, "disagree": 0, "too_close_to_tell": 1}, "on_each_pair's_order": {"agree": 3, "disagree": 0}}, "PW6B95-D3(BJ) against ωB97M-V": {"on_each_member's_sign": {"agree": 2, "disagree": 0, "too_close_to_tell": 1}, "on_each_pair's_order": {"agree": 3, "disagree": 0}, "mean_difference": -24.8, "mean_absolute_difference_as_percent_of_the_mean_size": 58.9, "mean_absolute_difference_in_changes_between_members_as_percent_of_their_mean_size": 3.5}, "PBE0-D3(BJ) against ωB97M-V": {"on_each_member's_sign": {"agree": 2, "disagree": 0, "too_close_to_tell": 1}, "on_each_pair's_order": {"agree": 3, "disagree": 0}, "mean_difference": -27.3, "mean_absolute_difference_as_percent_of_the_mean_size": 64.9, "mean_absolute_difference_in_changes_between_members_as_percent_of_their_mean_size": 3.5}, "r²SCAN-D4 against ωB97M-V": {"on_each_member's_sign": {"agree": 2, "disagree": 0, "too_close_to_tell": 1}, "on_each_pair's_order": {"agree": 3, "disagree": 0}, "mean_difference": -28.9, "mean_absolute_difference_as_percent_of_the_mean_size": 68.8, "mean_absolute_difference_in_changes_between_members_as_percent_of_their_mean_size": 8.3}}}]}